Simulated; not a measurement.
{"series": "The slip by 1/6[1 1 -2] on (1 1 1) in fcc Cu, by biaxial strain", "what_changes": "the biaxial strain", "about": "These values are gathered from the members' own records, and the series may have further members that aren't given here. A pair of members is compared in the methods that have both. The methods disagree on it if two put it in opposite orders, each by more than any stated margin, and it's otherwise too close to tell if one is within that margin. Signs are counted likewise. A percentage is null where the mean size is within the margin. Agreement between methods doesn't show that they're right.", "quantities": [{"quantity": "the highest energy on the straight path, in mJ/m²", "methods_and_checks": [{"for": ["−2% of biaxial strain", "+2% of biaxial strain"], "about": "r²SCAN relaxed a member in the DFT code, with plane waves and PAW, and any other functional is a single point on that structure, scaled to its own volume but for HSE06 and TASK. The strain lies in the fault's plane, and the crystal is free along the normal. The energy of slip hasn't been checked against measurements. The effect of strain or of carriers hasn't been checked against measurements."}, {"for": ["none"], "about": "r²SCAN relaxed a member in the DFT code, with plane waves and PAW, and any other functional is a single point on that structure, scaled to its own volume but for HSE06 and TASK. The energy of slip hasn't been checked against measurements."}], "members": [{"member": "−2% of biaxial strain", "r2SCAN": 171.0, "PBEsol": 173.0, "RPBE": 141.0, "LDA": 181.0}, {"member": "none", "r2SCAN": 187.0, "PBEsol": 191.0, "RPBE": 153.0, "LDA": 202.0}, {"member": "+2% of biaxial strain", "r2SCAN": 204.0, "PBEsol": 211.0, "RPBE": 168.0, "LDA": 225.0}], "agreement": {"margin": 5.0, "all methods": {"on_each_member's_sign": {"agree": 3, "disagree": 0}, "on_each_pair's_order": {"agree": 3, "disagree": 0}}, "PBEsol against r2SCAN": {"on_each_member's_sign": {"agree": 3, "disagree": 0}, "on_each_pair's_order": {"agree": 3, "disagree": 0}, "mean_difference": 4.33, "mean_absolute_difference_as_percent_of_the_mean_size": 2.3, "mean_absolute_difference_in_changes_between_members_as_percent_of_their_mean_size": 15.2}, "RPBE against r2SCAN": {"on_each_member's_sign": {"agree": 3, "disagree": 0}, "on_each_pair's_order": {"agree": 3, "disagree": 0}, "mean_difference": -33.3, "mean_absolute_difference_as_percent_of_the_mean_size": 17.8, "mean_absolute_difference_in_changes_between_members_as_percent_of_their_mean_size": 18.2}, "LDA against r2SCAN": {"on_each_member's_sign": {"agree": 3, "disagree": 0}, "on_each_pair's_order": {"agree": 3, "disagree": 0}, "mean_difference": 15.3, "mean_absolute_difference_as_percent_of_the_mean_size": 8.2, "mean_absolute_difference_in_changes_between_members_as_percent_of_their_mean_size": 33.3}}}]}